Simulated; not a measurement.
{"material": "Pmmn Cu₃Al(001) on Fm-3m KH(100)", "family": "metals on semiconductors and insulators", "design": {"substrate": "KH", "film": "Cu3Al", "fit": 1}, "method": "One abrupt interface between two stoichiometric slabs in vacuum, at 0 K, with the film strained to the substrate. Indices are on the axes of each space group's standard setting. Each crystal was relaxed beforehand in r²SCAN+rVV10 in VASP. The learned potential PET-MAD ranked its faces and endings, and with D3 chose the arrangement, and but for magnetic metals and some other magnets set the film's thinning and inner displacements and each slab's far face, which DFT holds as they are. r²SCAN+rVV10 in our DFT code (PAW, 480 eV, dipole correction) relaxed up to 6 Å on each side of the interface, and the same atoms of each slab alone, for up to three pairs of endings. The values are those of the pair with the highest work of separation less the cost of its two cuts, which is the potential's less what the bare slabs gain in DFT. Band edges are those of the unstrained bulk crystals in HSE06, plus any spin–orbit shift from r²SCAN in VASP, lined up by the atoms' potentials in each slab's middle, and followed to the interface along any field there.", "check_against_measurements": {"summary": "The barriers were compared with published measurements on 249 pairs, whatever face was measured and with a pair's two barriers related by its measured gap, and were 0.45 eV off for electrons and 0.53 for holes (root mean square), with the largest misses on wide gaps. Their differences between two substrates under one metal beat predicting none, though for electrons only narrowly without the gaps of over 5 eV, but those between two metals on one substrate didn't: they were 0.44 eV off against 0.38, though 70% of those measured at 0.2 eV or more had the right sign. The works were compared with those of 62 pairs, mostly from liquid drops on ceramics or glass and then raised by 28% (the median by which the solid metals' calculated surface energies exceed their liquids' measured surface tensions), and were 0.76 J/m² too high on average, most of all on nitrides, SiC and diamond, and their differences were worse than predicting none (1.04 against 0.54 J/m²). The dipole is unchecked. Where two metals' barriers were calculated to differ by 0.65 eV or more, the measured difference was typically a third of that, so a ranking of metals is the calculation's, and may not hold in real contacts. The 25 electron barriers that were calculated at 0.6 eV or less, with 1.5 eV or more for holes, were 0.5 eV too low on average. About a fifth of the library was added after this comparison: most of its magnets, ordered alloys and semimetals, every crystal of over 24 atoms, and those with Pr, Nd or a noble gas. Eleven electron barriers with those metals, seven of them Cr's, were then 0.77 eV off, or 0.43 without Cr on BN, which was 2.2 eV too low. Three more were stopped unfinished.", "properties": {"electron barrier": {"bar": "missed, with an error in a change of substrate of 0.63 eV, against a bar of 0.40 and 1.31 for predicting no change", "least_change_taken_as_resolved": "0.65 eV"}, "hole barrier": {"bar": "missed, with an error in a change of substrate of 0.80 eV, against a bar of 0.40 and 1.71 for predicting no change", "least_change_taken_as_resolved": "0.8 eV"}}, "failed": {"a barrier's change between two metals on one substrate": "an error of 0.44 eV, against a bar of 0.40 and 0.38 for predicting no change", "work of separation": "an error in a change of 1.04 J/m², against a bar of 0.45 and 0.54 for predicting no change"}}, "known_limit": "Against measurements of liquid metals on crystals with a gap, this method's works of separation did worse than predicting no change. They are those of ideal, clean faces, and can be many times the measured ones, above all on diamond, SiC and nitrides. Our DFT code often warns that a k-mesh, which is shifted off Γ, lacks the crystal's symmetry. For 107 bulk crystals with that warning, the HSE06 gaps were within 0.1 eV of VASP's. Its effect on the slabs is untested.", "warnings": ["Nothing tests how far the two crystals would react in time, or whether this interface could be grown. Other faces, endings or oxygen contents can give very different values."], "substrate": {"formula": "KH", "space_group": "Fm-3m", "lattice_lengths_A": [5.623, 5.623, 5.623], "face": "(100)", "cells_in_the_ending": 1, "outer_planes_before_relaxing": "KH, KH at 2.8 Å", "on_the_relaxed_bare_face": "each element's outermost atom lies at a depth of 0.0 Å for K and 0.1 Å for H", "hse06_gap_eV": 4.51, "r2scan_rvv10_gap_without_spin_orbit_coupling_eV": 3.82, "spin_orbit_coupling_included": false, "bare_ionisation_energy_eV": 4.43, "bare_electron_affinity_eV": -0.08}, "film": {"formula": "Cu3Al", "space_group": "Pmmn", "lattice_lengths_A": [4.175, 5.096, 4.498], "face": "(001)", "cells_in_the_ending": 1, "outer_planes_before_relaxing": "CuAl, Cu₂ at 0.8 Å, Cu₂ at 2.2 Å", "on_the_relaxed_bare_face": "each element's outermost atom lies at a depth of 0.0 Å for Al and 0.1 Å for Cu", "note": "The lattice lengths are the unstrained crystal's, and the bare levels the strained film's.", "bare_work_function_eV": 4.54}, "fit": "3 cells of Cu₃Al(001) on 4 of KH(100), with [100] along [011], in 63.2 Å² and 128 atoms; the film is strained by +4.0% and −4.8% in the plane and +0.0% along its normal", "values": {"electron_barrier_eV": 0.71, "hole_barrier_eV": 3.8, "work_of_separation_J_per_m2": 0.87, "shortest_distance_across_A": 1.74, "interface_dipole_eV": 3.91}, "standard_errors": {"electron_barrier_eV": 0.12, "hole_barrier_eV": 0.12, "interface_dipole_eV": 0.05, "shortest_distance_across_A": 0.02}, "definitions": {"electron_barrier_eV": "The substrate's conduction edge less the Fermi level.", "hole_barrier_eV": "The Fermi level less the substrate's valence edge.", "work_of_separation_J_per_m2": "The energy to part the interface into two relaxed slabs, with the film still strained.", "shortest_distance_across_A": "The shortest distance between an atom of the substrate and one of the film.", "interface_dipole_eV": "How far joining raises the film's levels against the substrate's, from where a common vacuum level puts them.", "standard_errors": "Rough allowances for tied endings, a field in a slab, charge in r²SCAN's bands or a semimetal's gap on the k-mesh. They aren't statistical, and leave out the method's own error."}, "search": ["the learned potential PET-MAD, with D3's dispersion, relaxed 32 placings of 2 pairs of endings, and has a work of separation of 1.09 J/m² for this one", "KH ends, before relaxing and in one cell of its face, in KH, KH at 2.8 Å", "Cu₃Al ends, before relaxing and in one cell of its face, in CuAl, Cu₂ at 0.8 Å, Cu₂ at 2.2 Å"], "other_endings": ["in the same DFT with Cu₃Al ending in Cu₂, CuAl at 0.8 Å, CuAl at 2.3 Å, which ranks 0.00 J/m² behind: electron barrier 0.95 eV, hole barrier 3.56 eV, dipole +4.00 eV and work of separation 0.88 J/m², with a bare work function of 4.87 eV for Cu₃Al and Cu–H nearest across (its joined cell's furthest atom, of H, moved 0.40 Å)", "another pair of endings ties with the first, in this ranking or in the potential's alone, so its values could have come first"], "bonding": "shortest distance across 1.74 Å (Cu–H, the film's atom first); contacts within 1.17 times their covalent radii and 0.7 Å of both atoms' shortest: Cu–H 3.2 per nm² at 1.74 Å, Cu–K 12.6 per nm² at 3.10–3.37 Å, Al–K 3.2 per nm² at 3.29–3.30 Å", "structure": {"cell_A": [[3.976, 0.0, 0.0], [0.0, 15.906, 0.0], [0.0, 0.0, 44.8]], "symbols": "K H K H K H K H K H K H K H K H K H K H K H K H K H K H K H K H K H K H K H K H K H K H K H K H K H K H K H K H Al Cu Cu Cu Cu Cu Cu Al Al Cu Cu Cu Cu Cu Cu Al Al Cu Cu Cu Cu Cu Cu Al Al Cu Cu Cu Cu Cu Cu Al Al Cu Cu Cu Cu Cu Cu Al Al Cu Cu Cu Cu Cu Cu Al Al Cu Cu Cu Cu Cu Cu Al Al Cu Cu Cu Cu Cu Cu Al Al Cu Cu Cu Cu Cu Cu Al", "substrate_atoms": 56, "positions_from_the_learned_potential_A": [[3.98, 3.98, 6.97], [1.98, 1.99, 7.02], [2.0, 2.0, 9.79], [3.97, 3.98, 9.78], [0.0, 0.0, 12.59], [1.99, 1.99, 12.59], [1.99, 1.99, 15.4], [3.98, -0.0, 15.4], [0.0, 0.0, 18.22], [1.99, 1.99, 18.22], [1.98, 1.99, 20.98], [3.97, 15.89, 21.15], [0.02, 15.88, 23.93], [2.0, 2.31, 24.09], [3.98, 7.95, 6.97], [1.98, 5.96, 7.02], [2.0, 5.97, 9.79], [3.97, 7.96, 9.78], [-0.0, 3.98, 12.59], [1.99, 5.96, 12.59], [1.99, 5.96, 15.4], [3.98, 3.98, 15.4], [-0.0, 3.98, 18.22], [1.99, 5.96, 18.22], [2.0, 5.96, 20.92], [0.0, 3.98, 20.97], [0.02, 4.06, 23.63], [2.01, 5.76, 24.2], [3.98, 11.93, 6.97], [1.98, 9.94, 7.02], [2.0, 9.95, 9.79], [3.97, 11.93, 9.78], [-0.0, 7.95, 12.59], [1.99, 9.94, 12.59], [1.99, 9.94, 15.4], [3.98, 7.95, 15.4], [-0.0, 7.95, 18.22], [1.99, 9.94, 18.22], [1.99, 9.93, 20.93], [0.0, 7.94, 21.1], [0.02, 7.91, 23.84], [2.01, 10.08, 24.2], [3.98, 15.91, 6.97], [1.98, 13.92, 7.02], [2.0, 13.93, 9.79], [3.97, 0.0, 9.78], [-0.0, 11.93, 12.59], [1.99, 13.92, 12.59], [1.99, 13.92, 15.4], [3.98, 11.93, 15.4], [-0.0, 11.93, 18.22], [1.99, 13.92, 18.22], [1.99, 13.9, 20.97], [3.98, 11.91, 20.97], [0.02, 11.78, 23.63], [2.0, 13.53, 24.09], [0.02, 10.57, 37.83], [0.02, 7.91, 37.78], [2.01, 9.23, 37.2], [2.01, 6.59, 37.2], [0.02, 9.24, 35.64], [0.02, 6.59, 35.64], [2.01, 10.57, 34.99], [2.01, 7.92, 34.97], [0.02, 10.57, 33.44], [0.02, 7.92, 33.45], [2.01, 9.24, 32.77], [2.01, 6.59, 32.77], [0.02, 9.24, 31.27], [0.02, 6.59, 31.27], [2.01, 10.59, 30.59], [2.01, 7.92, 30.59], [0.02, 10.63, 29.07], [0.02, 7.92, 29.03], [2.01, 9.32, 28.45], [2.01, 6.51, 28.44], [0.02, 9.33, 26.88], [0.02, 6.51, 26.88], [2.01, 10.45, 25.84], [2.01, 7.92, 26.49], [0.02, 5.26, 37.83], [0.02, 2.61, 37.78], [2.01, 3.93, 37.2], [2.01, 1.29, 37.2], [0.02, 3.94, 35.64], [0.02, 1.28, 35.64], [2.01, 5.27, 34.99], [2.01, 2.62, 34.97], [0.02, 5.27, 33.44], [0.02, 2.61, 33.45], [2.01, 3.94, 32.77], [2.01, 1.29, 32.77], [0.02, 3.94, 31.27], [0.02, 1.29, 31.27], [2.01, 5.24, 30.59], [2.01, 2.64, 30.58], [0.02, 5.21, 29.07], [0.02, 2.67, 29.07], [2.01, 3.97, 28.17], [2.01, 1.39, 28.41], [0.02, 3.94, 26.74], [0.02, 1.4, 26.86], [2.01, 5.39, 25.84], [2.01, 2.55, 25.91], [0.02, 15.87, 37.83], [0.02, 13.22, 37.78], [2.01, 14.54, 37.2], [2.01, 11.9, 37.2], [0.02, 14.55, 35.64], [0.02, 11.89, 35.64], [2.01, 15.87, 34.99], [2.01, 13.22, 34.97], [0.02, 15.87, 33.44], [0.02, 13.22, 33.45], [2.01, 14.55, 32.77], [2.01, 11.89, 32.77], [0.02, 14.54, 31.27], [0.02, 11.89, 31.27], [2.01, 15.87, 30.56], [2.01, 13.19, 30.58], [0.02, 15.87, 29.0], [0.02, 13.16, 29.07], [2.01, 14.45, 28.41], [2.01, 11.86, 28.16], [0.02, 14.44, 26.86], [0.02, 11.91, 26.73], [2.01, 15.87, 26.46], [2.01, 13.29, 25.9]], "relaxed_positions_A": [[3.98, 3.98, 6.97], [1.98, 1.99, 7.02], [2.0, 2.0, 9.79], [3.97, 3.98, 9.78], [0.0, 0.0, 12.59], [1.99, 1.99, 12.59], [1.99, 1.99, 15.4], [3.98, 0.0, 15.4], [0.0, 0.0, 18.22], [1.99, 1.99, 18.22], [1.99, 1.99, 21.06], [3.98, 15.9, 21.1], [0.02, 15.88, 24.0], [2.01, 2.3, 24.04], [3.98, 7.95, 6.97], [1.98, 5.96, 7.02], [2.0, 5.97, 9.79], [3.97, 7.96, 9.78], [0.0, 3.98, 12.59], [1.99, 5.96, 12.59], [1.99, 5.96, 15.4], [3.98, 3.98, 15.4], [0.0, 3.98, 18.22], [1.99, 5.96, 18.22], [1.99, 5.96, 21.0], [0.0, 3.98, 20.92], [0.02, 4.08, 23.64], [2.01, 5.75, 24.15], [3.98, 11.93, 6.97], [1.98, 9.94, 7.02], [2.0, 9.95, 9.79], [3.97, 11.93, 9.78], [0.0, 7.95, 12.59], [1.99, 9.94, 12.59], [1.99, 9.94, 15.4], [3.98, 7.95, 15.4], [0.0, 7.95, 18.22], [1.99, 9.94, 18.22], [1.99, 9.93, 21.0], [0.01, 7.94, 21.03], [0.02, 7.92, 23.85], [2.01, 10.1, 24.14], [3.98, 15.91, 6.97], [1.98, 13.92, 7.02], [2.0, 13.93, 9.79], [3.97, 0.0, 9.78], [0.0, 11.93, 12.59], [1.99, 13.92, 12.59], [1.99, 13.92, 15.4], [3.98, 11.93, 15.4], [0.0, 11.93, 18.22], [1.99, 13.92, 18.22], [1.99, 13.9, 21.06], [3.98, 11.9, 20.92], [0.02, 11.77, 23.64], [2.01, 13.55, 24.04], [0.02, 10.57, 37.9], [0.02, 7.92, 37.85], [2.01, 9.24, 37.27], [2.01, 6.6, 37.27], [0.02, 9.25, 35.71], [0.02, 6.59, 35.71], [2.01, 10.57, 35.06], [2.01, 7.92, 35.04], [0.02, 10.57, 33.51], [0.02, 7.92, 33.52], [2.01, 9.25, 32.84], [2.01, 6.59, 32.84], [0.02, 9.24, 31.34], [0.02, 6.6, 31.34], [2.01, 10.58, 30.63], [2.01, 7.92, 30.61], [0.02, 10.64, 29.1], [0.02, 7.92, 29.08], [2.01, 9.32, 28.45], [2.01, 6.53, 28.45], [0.02, 9.32, 26.91], [0.02, 6.53, 26.91], [2.01, 10.45, 25.85], [2.01, 7.92, 26.48], [0.02, 5.27, 37.9], [0.02, 2.62, 37.85], [2.01, 3.94, 37.27], [2.01, 1.29, 37.27], [0.02, 3.95, 35.71], [0.02, 1.29, 35.71], [2.01, 5.27, 35.06], [2.01, 2.62, 35.04], [0.02, 5.27, 33.51], [0.02, 2.62, 33.52], [2.01, 3.94, 32.84], [2.01, 1.29, 32.84], [0.02, 3.94, 31.34], [0.02, 1.29, 31.34], [2.01, 5.26, 30.63], [2.01, 2.65, 30.6], [0.02, 5.2, 29.1], [0.02, 2.67, 29.1], [2.01, 3.97, 28.18], [2.01, 1.39, 28.42], [0.02, 3.94, 26.73], [0.02, 1.41, 26.88], [2.01, 5.4, 25.85], [2.01, 2.54, 25.88], [0.02, 15.87, 37.9], [0.02, 13.22, 37.85], [2.01, 14.54, 37.27], [2.01, 11.9, 37.27], [0.02, 14.55, 35.71], [0.02, 11.89, 35.71], [2.01, 15.87, 35.06], [2.01, 13.22, 35.04], [0.02, 15.87, 33.51], [0.02, 13.22, 33.52], [2.01, 14.55, 32.84], [2.01, 11.9, 32.84], [0.02, 14.55, 31.34], [0.02, 11.9, 31.34], [2.01, 15.87, 30.59], [2.01, 13.19, 30.6], [0.02, 15.87, 29.03], [0.02, 13.17, 29.1], [2.01, 14.45, 28.42], [2.01, 11.87, 28.18], [0.02, 14.43, 26.88], [0.02, 11.9, 26.73], [2.01, 15.87, 26.49], [2.01, 13.3, 25.88]], "largest_force_eV_per_A": 0.018}, "run_times": ["structure search with the learned potential PET-MAD and D3 (128 atoms): 171 s on 16 vCPUs (Intel Xeon).", "r²SCAN+rVV10 potentials and edges of a bulk crystal in our DFT code (2 atoms): 6 s on 16 vCPUs (Intel Xeon).", "HSE06 band edges of a bulk crystal in our DFT code (2 atoms): 4 s on 16 vCPUs (AMD EPYC).", "r²SCAN+rVV10 relaxation of a slab in our DFT code, 4 runs (56 to 128 atoms): 41 to 918 s each on 16 vCPUs (Intel Xeon).", "r²SCAN+rVV10 single point of a slab in our DFT code, 5 runs (56 to 128 atoms): 55 to 440 s each on 16 vCPUs (Intel Xeon).", "r²SCAN+rVV10 relaxation of a slab in our DFT code (128 atoms): 1,408 s on 16 vCPUs (Intel Xeon)."]}